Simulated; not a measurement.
{"formula": "Tl2Gd3Cu5S8", "space_group": "Cm", "property": "Bader charges", "method": {"name": "r²SCAN, with Bader's analysis of the density", "program": "our DFT code", "known_error": "In our tests on over 100 crystals, our DFT code's and VASP's mean charges of an element differed by 0.01 e in the median, and by about 0.3 e at most, in perchlorates, where our DFT code's match a calculation with all the electrons."}, "notes": ["Sites are numbered by element in the order of the structure's list, and are given only where an element's atoms differ by 0.05 e or more.", "A Bader charge is not an oxidation state: in a salt it's usually smaller, and in an alloy it also counts how the atoms share the space.", "Our own script averages the atoms' charges, and gives any maximum of the density on a bond between two like atoms of a non-metal or metalloid to those atoms.", "The values leave out spin–orbit coupling.", "The remaining notes are on the crystal's structure and ground state.", "The gap in r²SCAN is typically 20 to 30% too narrow, by our tests.", "r²SCAN can choose the wrong magnetic order, or give one to a crystal that really has none."], "caution": "The crystal's structure or ground state is in some doubt; see the notes after the results.", "values": {"mean_charges_e": {"Tl": 0.64, "Gd": 1.86, "Cu": 0.45, "S": -1.14}, "charges_of_unlike_sites_e": {"Cu1": 0.47, "Cu2": 0.45, "Cu3": 0.41, "Cu4": 0.47, "Cu5": 0.44, "S1": -1.13, "S2": -1.13, "S3": -1.19, "S4": -1.07, "S5": -1.13, "S6": -1.14, "S7": -1.15, "S8": -1.19}, "mean_basin_volumes_Å3": {"Tl": 28.2, "Gd": 16.1, "Cu": 13.9, "S": 24.9}}, "structure": {"cell": {"a": 13.824, "b": 3.942, "c": 14.747, "beta": 111.53}, "sites": [["Tl", "2a", 0, 0, 0], ["Tl", "2a", 0.3673, 0, 0.5791], ["Gd", "2a", 0.0288, 0, 0.3997], ["Gd", "2a", 0.1921, 0, 0.7775], ["Gd", "2a", 0.324, 0, 0.1673], ["Cu", "2a", 0.5772, 0, 0.2429], ["Cu", "2a", 0.6525, 0, 0.5842], ["Cu", "2a", 0.7169, 0, 0.9568], ["Cu", "2a", 0.7761, 0, 0.3258], ["Cu", "2a", 0.9761, 0, 0.7918], ["S", "2a", 0.0599, 0, 0.5895], ["S", "2a", 0.3057, 0, 0.9772], ["S", "2a", 0.3738, 0, 0.3657], ["S", "2a", 0.5653, 0, 0.8221], ["S", "2a", 0.6717, 0, 0.4221], ["S", "2a", 0.6825, 0, 0.1492], ["S", "2a", 0.8012, 0, 0.7302], ["S", "2a", 0.9797, 0, 0.2003]], "relaxed_in": "r²SCAN", "starting_structure": "a guess, made by putting other elements into another crystal's structure, and relaxing or resizing it with learned potentials"}, "ground_state": {"method": "r²SCAN", "program": "our DFT code", "energy_above_hull_meV_per_atom": 4, "magnetic_order": "antiferromagnetic", "kind_of_order_is_decided_in_this_method": false}, "notes_on_the_results": {"notes": ["The remaining notes are on the crystal's structure and ground state.", "The magnetic order is undecided, since the lowest states are too close to rank with confidence.", "The gap depends on the order: in r²SCAN and on the same k-points, another state, with a net moment of 7.0 μB per formula unit, has a gap that is 0.17 eV narrower."]}, "run_times": {"this_property": ["Our DFT code, r²SCAN single point with Bader charges (36 atoms, 72 k-points, spin-polarised): 6.9 min on 16 vCPUs (Intel Xeon)."]}}